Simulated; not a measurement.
{"formula": "Y8Sn3Te4S", "space_group": "R-3m", "property": "orbital make-up of the electronic states", "method": {"name": "r²SCAN+rVV10, with Löwdin's projections of the states", "program": "our DFT code", "known_error": "In our tests on 61 crystals, our DFT code and VASP agreed within 0.05 eV on a centre and 1 point on a share nine times in ten, but another choice of orbitals often changes a share by 10 to 60% of itself, and typically moves a centre by 0.1 eV, or by 0.3 for an early metal's d and 0.7 for a metal's p."}, "notes": ["Our DFT code projects the states on free atoms' orbitals, made orthogonal by Löwdin's method, and our own script averages over energy, so counts and shares are approximate.", "A shell's centre is the mean energy of the middle 80% of its filled states, over all its element's atoms, and its marks are the means around their 10% and 90% points. Its count includes its share of the bonds, so a formally empty shell has one too.", "Energies are from the Fermi level, and states are counted down to −17 eV. A shell may have gaps between its marks, so its centre is a mean and needn't be a level. Weight in a distant band can pull a mark far out, and the centre too.", "Densities of states are of both spins, and are converged to about 5%, except beside narrow peaks and in dips. Those at the Fermi level are averaged over about 0.1 eV, so beside a steep edge they take in its tail.", "The rest of the states lies in shells that aren't named, such as most elements' outer s, or in no orbital, as between the atoms. Most metals' empty p shells aren't projected on, so their neighbours' counts and shares take in part of that weight.", "The d shell of Y is wide enough to take in part of the neighbours' states, so its weight in the filled states and at the Fermi level can be too high.", "These states are calculated without spin–orbit coupling, which would split Sn 5p and Te 5p."], "structure": {"cell": {"a": 8.618, "c": 21.345}, "sites": [["Y", "6c", 0, 0, 0.2458], ["Y", "18h", 0.1695, 0.8305, 0.0903], ["Sn", "9d", 0.5, 0, 0.5], ["Te", "3a", 0, 0, 0], ["Te", "9e", 0.5, 0, 0], ["S", "3b", 0, 0, 0.5]], "relaxed_in": "r²SCAN+rVV10", "starting_structure": "a guess, made by putting other elements into a known structure and scaling its cell"}, "values": {"filled_shells": {"Y 4d": {"electrons_per_atom": 2.0, "centre_eV": -2.97, "lower_mark_eV": null, "upper_mark_eV": -0.7}, "Sn 5s": {"electrons_per_atom": 1.3, "centre_eV": -7.56, "lower_mark_eV": -8.0, "upper_mark_eV": -6.2}, "Sn 5p": {"electrons_per_atom": 3.2, "centre_eV": -1.88, "lower_mark_eV": -3.6, "upper_mark_eV": -1.0}, "Te 5s": {"electrons_per_atom": 1.6, "centre_eV": -12.5, "lower_mark_eV": -12.8, "upper_mark_eV": -12.0}, "Te 5p": {"electrons_per_atom": 4.6, "centre_eV": -4.15, "lower_mark_eV": -5.2, "upper_mark_eV": -2.8}, "S 3p": {"electrons_per_atom": 4.8, "centre_eV": -4.98, "lower_mark_eV": -5.6, "upper_mark_eV": -4.0}}, "states_at_the_fermi_level_per_eV_per_atom": 0.27, "mean_states_per_eV_per_atom_in_ranges_from_the_fermi_level": {"−1.5 to 0 eV": 0.32, "−0.3 to 0 eV": 0.24, "0 to 0.3 eV": 0.35, "0 to 1.5 eV": 0.54}, "shares_at_the_fermi_level_percent": {"Y 4d": 80, "Sn 5p": 8, "Te 5p": 6, "S 3p": 1, "the rest": 6}, "states_at_the_fermi_level_per_eV_per_atom_of_its_element": {"Y 4d": 0.42, "Sn 5s": 0.002, "Sn 5p": 0.11, "Te 5s": 0.002, "Te 5p": 0.059, "S 3p": 0.037}}, "ground_state": {"method": "r²SCAN+rVV10", "program": "our DFT code", "energy_above_hull_meV_per_atom": 32, "magnetic_order": "none"}, "notes_on_the_results": {"notes": ["Part of Y 4d lies far down, among the s bands, which pull its lower mark down to −7.9 eV, so that isn't given as a value.", "Within 1.5 eV of the Fermi level the density of states, per eV and atom and averaged over about 0.1 eV, is highest (0.91) at the upper end of that range. Within 1.5 eV of the Fermi level it is lowest (0.11) at −0.60 eV."]}, "run_times": {"this_property": ["Our DFT code, r²SCAN+rVV10 single point with density of states (16 atoms, 5×5×5 k-mesh, 10×10×10 k-mesh for the density of states): 95 s on 16 vCPUs (Intel Xeon)."]}}